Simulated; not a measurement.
{"series": "Adsorption of the radicals CH3, NH2, OH and F on TiN(111), with a full layer of NH in the places of the next N, beyond DFT", "what_changes": "the element", "about": "These values are gathered from the members' own records, and the series may have further members that aren't given here. A pair of members is compared in the methods that have both. The methods disagree on it if two put it in opposite orders, each by more than any stated margin, and it's otherwise too close to tell if one is within that margin. Signs are counted likewise. A percentage is null where the mean size is within the margin. Agreement between methods doesn't show that they're right.", "quantities": [{"quantity": "adsorption energy, in eV", "methods_and_checks": ["Plane-wave PAW DFT, with one adsorbate in a periodic slab's cell. A learned potential proposed the poses, r²SCAN+rVV10 relaxed the best, and the other functionals took its lowest structure, which they relaxed again on metals and left as it was elsewhere, so another form may be lower in them. Each value is for the lowest structure found in which the adsorbate stays whole, counted from the clean slab and the free adsorbate, and is negative for binding. A member that reacted in every start, or in effect in its lowest structure, is missing. Reactions weren't searched for and no barrier was calculated, so a member with no remark on a lower product may be only metastable too. Members can also differ in their cell, as each one's coverage shows, and unlike surfaces in their slab's thickness and in how fully they're ended. The methods beyond DFT are single points on r²SCAN+rVV10's structures. The RPA takes the whole slab and PBEsol's orbitals, and rSE adds renormalised single excitations. A CCSD(T)-corrected value is RPA+rSE's on the slab, or failing that r²SCAN+rVV10's, plus CCSD(T)'s difference from it on a capped cluster."], "members": [{"member": "NH2", "note": "1.1 per nm²; N bonded to the surface's Ti at 1.92 Å, with 3 Ti–N bonds of the slab opened; the search also met a lower product of a reaction, at -2.29 eV in r²SCAN+rVV10; in r²SCAN+rVV10 its class is unchecked against measurements; in RPA its class is unchecked against measurements", "RPA": -1.4, "r²SCAN+rVV10": -1.74, "rev-vdW-DF2": -1.71, "vdW-DF2": -2.22, "RPBE": -1.64}, {"member": "OH", "note": "1.1 per nm²; O bonded to the surface's Ti at 1.82 Å, with 3 Ti–N bonds of the slab opened; in r²SCAN+rVV10 its class is unchecked against measurements; in RPA its class is unchecked against measurements", "RPA": -2.44, "r²SCAN+rVV10": -2.94, "rev-vdW-DF2": -2.91, "vdW-DF2": -3.42, "RPBE": -2.85}, {"member": "F", "note": "1.1 per nm²; F bonded to the surface's Ti at 1.78 Å, with 3 Ti–N bonds of the slab opened; in r²SCAN+rVV10 its class is unchecked against measurements; in RPA its class is unchecked against measurements", "RPA": -3.58, "r²SCAN+rVV10": -4.37, "rev-vdW-DF2": -4.38, "vdW-DF2": -4.91, "RPBE": -4.34}], "agreement": {"margin": 0.05, "all methods": {"on_each_member's_sign": {"agree": 3, "disagree": 0}, "on_each_pair's_order": {"agree": 3, "disagree": 0}}, "r²SCAN+rVV10 against RPA": {"on_each_member's_sign": {"agree": 3, "disagree": 0}, "on_each_pair's_order": {"agree": 3, "disagree": 0}, "mean_difference": -0.543, "mean_absolute_difference_as_percent_of_the_mean_size": 22.0, "mean_absolute_difference_in_changes_between_members_as_percent_of_their_mean_size": 20.6}, "rev-vdW-DF2 against RPA": {"on_each_member's_sign": {"agree": 3, "disagree": 0}, "on_each_pair's_order": {"agree": 3, "disagree": 0}, "mean_difference": -0.527, "mean_absolute_difference_as_percent_of_the_mean_size": 21.3, "mean_absolute_difference_in_changes_between_members_as_percent_of_their_mean_size": 22.5}, "vdW-DF2 against RPA": {"on_each_member's_sign": {"agree": 3, "disagree": 0}, "on_each_pair's_order": {"agree": 3, "disagree": 0}, "mean_difference": -1.04, "mean_absolute_difference_as_percent_of_the_mean_size": 42.2, "mean_absolute_difference_in_changes_between_members_as_percent_of_their_mean_size": 23.4}, "RPBE against RPA": {"on_each_member's_sign": {"agree": 3, "disagree": 0}, "on_each_pair's_order": {"agree": 3, "disagree": 0}, "mean_difference": -0.47, "mean_absolute_difference_as_percent_of_the_mean_size": 19.0, "mean_absolute_difference_in_changes_between_members_as_percent_of_their_mean_size": 23.9}}}]}